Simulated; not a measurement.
{"subject": "Diffusion of Rh's own atoms along the Σ5 (001) twist boundary of Rh (fcc)", "series": ["Solutes and the host's own atoms diffusing along the Σ5 (001) twist boundary of Rh (fcc), in which the moving element changes", "Diffusion of the host's own atoms along grain boundaries of Rh (fcc), in which the boundary changes", "Diffusion of the host's own atoms along the Σ5 (001) twist boundary of metals, in which the host changes"], "method": "Plane-wave PAW r²SCAN, at a cutoff of 450 eV, with no spin–orbit coupling, zero-point energy, tunnelling or entropy. The periodic cell has 150 sites and one defect, 8.5 Å from its images. Its size is fixed, as are the atoms at its second boundary, 13.6 Å away on one side and 15.4 Å on the other side. The perfect crystal's cell has 108 sites, and meshes that are about as dense. A learned potential proposed the defect's forms and the hops between them, some of several atoms at once, within about 4.5 Å of the boundary. An optimiser of ours then relaxed on r²SCAN's forces the forms that might be lowest, and the forms and saddles of the lowest routes, aiming at 0.03 eV/Å, on 5 k-points and with a Gaussian smearing of 0.25 eV. Those runs had no spin. Each relaxed hop was traced from end to end, in steps that move no atom by more than about 1 Å, so a short one may have no points but its ends and its top. No frequencies were calculated. Each energy is a single point on 27 k-points, with a search for lower electronic states, extrapolated from a smearing of 0.15 eV. There the program solves a few k-points and interpolates to the rest, and the search's trials take a coarser mesh. The other methods are such single points on r²SCAN's deciding structures, on 27 k-points, scaled to their own volume of Rh: PBEsol (360 eV, lengths × 0.9943) and RPBE (360 eV, lengths × 1.0142). Lengths, charges and moments are r²SCAN's. A route is a chain of hops that carries the defect on without end, at least partly along the named direction, and its migration barrier is its highest point over that defect's lowest form. An activation energy adds the cost of forming that defect, with the host's atoms taken from or given to the perfect crystal.", "known_errors": "In random cases without a gap, a second search, twice as hard and on another potential, changed the easiest direction's value by 0.03 eV on average (2% of the mean value), and by over 0.1 eV in 4 of 32, and the other direction's by 0.02 eV on average (1% of the mean value), and by over 0.1 eV in 3 of 32. In tests, mostly of metals' grain boundaries, a new search in a cell of about twice the area changed the easiest direction's value by 0.15 eV on average (8% of the mean value), and by over 0.1 eV in 7 of 12, and the other direction's by 0.13 eV on average (6% of the mean value), and by over 0.1 eV in 3 of 11. One ordered boundary or interface at 0 K isn't a real one, which is more disordered and has many routes.", "lab_check": "This sort missed its lab check, of activation energies in metals. Differences between guests in one metal were off by 0.41 eV, or 148% of their measured size. Differences between metals' self-diffusion were off by 0.50 eV, or 54% of their measured size. Most guests' measurements are of the triple product, which includes segregation, and were compared with the route's top over the guest in the perfect crystal. The median of three of our higher-energy boundaries stood for a polycrystal. Each was taken in its easiest direction, though a real polycrystal needs the harder ones too.", "clean_boundary": {"method": "r²SCAN", "crystal": "fcc", "sigma": 5, "disorientation_deg": 36.87, "energy_J_m2": 1.203, "excess_volume_A": 0.25, "work_of_separation_J_m2": 4.09, "roomiest_hole_radius_A": 2.0, "roomiest_hole_radius_in_the_bulk_A": 1.9, "repeat_in_coincidence_cells": 1, "found_by": "A search of 1,241 trials on interatomic potentials, ranked by the learned PET-MAD, varied the grains' slide, the boundary's number of atoms and its repeat, at the crystal's composition. r²SCAN relaxed the lowest candidates, and this is the lowest of those that ended soundly, or the simplest that ties with it. Another form lies within 3% of its energy."}, "in_the_perfect_crystal": [{"defect": "the Rh vacancy", "searched": {"PET-MAD": {"starts": 5, "forms": 1, "paths": 1}, "r²SCAN": {"forms": 1, "paths": 1}}, "forms": [{"form": "A", "emptiest_Rh_site_before_it_was_emptied": {"neighbours_A": {"Rh": [2.69, 2.69, 2.69, 2.69, 2.69, 2.69, 2.69, 2.69, 2.69, 2.69, 2.69, 2.69]}, "next_atom_beyond_those_A": 3.8, "Voronoi_volume_A3": 13.7}, "nearest_atom_to_that_site_now_A": 2.64, "over_the_lowest_form_eV": {"r²SCAN": 0.0}}], "formation_energy_eV": {"r²SCAN": 1.81, "PBEsol": 2.05, "RPBE": 1.69}, "main_hops": [{"hop": 1, "between_forms": ["A", "A"], "atoms_that_move_A": [["Rh", 2.6]], "Rh_at_the_top": {"neighbours_A": {"Rh": [2.46, 2.46, 2.46, 2.46, 2.9, 2.9, 2.9, 2.9]}, "next_atom_beyond_those_A": 3.53, "Voronoi_volume_A3": 17.2, "Bader_charge_e": 0.08}, "top_over_its_two_ends_eV": {"r²SCAN": [1.89, 1.89]}, "top_over_the_lowest_form_eV": {"r²SCAN": 1.89}}], "lowest_route_in_any_direction": {"hops_in_a_repeat": 1, "repeat_A": 2.69, "highest_hop": 1, "migration_barrier_eV": {"r²SCAN": 1.89, "PBEsol": 2.03, "RPBE": 1.74}}}, {"defect": "the Rh interstitial", "searched": {"PET-MAD": {"starts": 40, "forms": 3, "paths": 820}, "r²SCAN": {"forms": 3, "paths": 1, "further_tops_looked_at": 4}}, "forms": [{"form": "A", "Rh_atom_farthest_off_a_site": {"neighbours_A": {"Rh": [2.32, 2.32, 2.32, 2.32, 2.32, 2.32]}, "next_atom_beyond_those_A": 3.26, "Voronoi_volume_A3": 12.1, "from_the_nearest_Rh_site_A": 1.9, "Bader_charge_e": -0.0}, "host_atoms_well_off_their_sites": 1, "over_the_lowest_form_eV": {"r²SCAN": 0.0}}, {"form": "B", "Rh_atom_farthest_off_a_site": {"neighbours_A": {"Rh": [2.17, 2.36, 2.36, 2.37, 2.37, 2.73, 2.86, 2.87, 2.88, 2.88]}, "next_atom_beyond_those_A": 3.76, "Voronoi_volume_A3": 12.3, "from_the_nearest_Rh_site_A": 1.09, "Bader_charge_e": -0.01}, "host_atoms_well_off_their_sites": 2, "over_the_lowest_form_eV": {"r²SCAN": 0.24}}], "formation_energy_eV": {"r²SCAN": 6.5, "PBEsol": 7.09, "RPBE": 6.0}, "main_hops": [{"hop": 1, "between_forms": ["B", "A"], "atoms_that_move_A": [["Rh", 0.82]], "Rh_at_the_top": {"neighbours_A": {"Rh": [2.18, 2.33, 2.34, 2.34, 2.35, 2.58]}, "next_atom_beyond_those_A": 2.95, "Voronoi_volume_A3": 12.1, "Bader_charge_e": -0.0}, "top_over_its_two_ends_eV": {"r²SCAN": [0.02, 0.26]}, "top_over_the_lowest_form_eV": {"r²SCAN": 0.26}}], "lowest_route_in_any_direction": {"hops_in_a_repeat": 2, "repeat_A": 3.8, "highest_hop": 1, "migration_barrier_eV": {"r²SCAN": 0.26, "PBEsol": 0.18, "RPBE": 0.2}}}], "at_the_boundary": [{"defect": "the Rh vacancy", "searched": {"PET-MAD": {"starts": 52, "forms": 28, "paths": 119}, "r²SCAN": {"forms": 12, "paths": 11, "further_tops_looked_at": 21}}, "forms": [{"form": "A", "emptiest_Rh_site_before_it_was_emptied": {"height_A": 1.15, "neighbours_A": {"Rh": [2.46, 2.63, 2.64, 2.64, 2.65, 2.66, 2.66, 2.7, 2.72, 2.78]}, "next_atom_beyond_those_A": 3.43, "Voronoi_volume_A3": 14.5}, "nearest_atom_to_that_site_now_A": 1.57, "host_atoms_well_off_their_sites": 1, "over_the_lowest_form_eV": {"r²SCAN": 0.0}}, {"form": "B", "emptiest_Rh_site_before_it_was_emptied": {"height_A": 1.15, "neighbours_A": {"Rh": [2.46, 2.63, 2.64, 2.64, 2.65, 2.66, 2.66, 2.7, 2.72, 2.78]}, "next_atom_beyond_those_A": 3.42, "Voronoi_volume_A3": 14.5}, "nearest_atom_to_that_site_now_A": 1.58, "host_atoms_well_off_their_sites": 1, "over_the_lowest_form_eV": {"r²SCAN": 0.01}}, {"form": "C", "emptiest_Rh_site_before_it_was_emptied": {"height_A": 1.15, "neighbours_A": {"Rh": [2.46, 2.63, 2.64, 2.64, 2.64, 2.66, 2.66, 2.7, 2.72, 2.78]}, "next_atom_beyond_those_A": 3.42, "Voronoi_volume_A3": 14.5}, "nearest_atom_to_that_site_now_A": 1.57, "host_atoms_well_off_their_sites": 1, "over_the_lowest_form_eV": {"r²SCAN": 0.02}}, {"form": "D", "emptiest_Rh_site_before_it_was_emptied": {"height_A": 1.15, "neighbours_A": {"Rh": [2.46, 2.63, 2.64, 2.64, 2.65, 2.66, 2.66, 2.7, 2.73, 2.78]}, "next_atom_beyond_those_A": 3.42, "Voronoi_volume_A3": 14.5}, "nearest_atom_to_that_site_now_A": 1.57, "host_atoms_well_off_their_sites": 1, "over_the_lowest_form_eV": {"r²SCAN": 0.04}}, {"form": "E", "emptiest_Rh_site_before_it_was_emptied": {"height_A": 1.15, "neighbours_A": {"Rh": [2.47, 2.63, 2.64, 2.64, 2.65, 2.66, 2.66, 2.7, 2.72, 2.77]}, "next_atom_beyond_those_A": 3.42, "Voronoi_volume_A3": 14.5}, "nearest_atom_to_that_site_now_A": 1.56, "host_atoms_well_off_their_sites": 1, "over_the_lowest_form_eV": {"r²SCAN": 0.04}}, {"form": "F", "emptiest_Rh_site_before_it_was_emptied": {"height_A": 1.14, "neighbours_A": {"Rh": [2.47, 2.63, 2.64, 2.64, 2.65, 2.66, 2.66, 2.7, 2.73, 2.77]}, "next_atom_beyond_those_A": 3.42, "Voronoi_volume_A3": 14.5}, "nearest_atom_to_that_site_now_A": 2.25, "over_the_lowest_form_eV": {"r²SCAN": 0.09}}, {"form": "G", "emptiest_Rh_site_before_it_was_emptied": {"height_A": 1.15, "neighbours_A": {"Rh": [2.46, 2.63, 2.64, 2.64, 2.65, 2.66, 2.66, 2.7, 2.72, 2.78]}, "next_atom_beyond_those_A": 3.43, "Voronoi_volume_A3": 14.5}, "nearest_atom_to_that_site_now_A": 2.24, "over_the_lowest_form_eV": {"r²SCAN": 0.09}}, {"form": "H", "emptiest_Rh_site_before_it_was_emptied": {"height_A": 1.15, "neighbours_A": {"Rh": [2.46, 2.63, 2.64, 2.64, 2.65, 2.66, 2.66, 2.7, 2.73, 2.78]}, "next_atom_beyond_those_A": 3.42, "Voronoi_volume_A3": 14.5}, "nearest_atom_to_that_site_now_A": 2.25, "over_the_lowest_form_eV": {"r²SCAN": 0.1}}, {"form": "I", "emptiest_Rh_site_before_it_was_emptied": {"height_A": 1.15, "neighbours_A": {"Rh": [2.47, 2.63, 2.64, 2.64, 2.65, 2.66, 2.66, 2.7, 2.72, 2.77]}, "next_atom_beyond_those_A": 3.42, "Voronoi_volume_A3": 14.5}, "nearest_atom_to_that_site_now_A": 2.24, "over_the_lowest_form_eV": {"r²SCAN": 0.11}}], "formation_energy_eV": {"r²SCAN": 1.28, "PBEsol": 1.42, "RPBE": 1.17}, "main_hops": [{"hop": 1, "between_forms": ["A", "B"], "atoms_that_move_A": [["Rh", 1.42]], "Rh_at_the_top": {"height_A": 0.96, "neighbours_A": {"Rh": [2.51, 2.51, 2.55, 2.58, 2.69, 2.75, 2.77, 3.04, 3.08, 3.13]}, "next_atom_beyond_those_A": 3.23, "Voronoi_volume_A3": 15.9, "Bader_charge_e": 0.03}, "top_over_its_two_ends_eV": {"r²SCAN": [0.34, 0.34]}, "top_over_the_lowest_form_eV": {"r²SCAN": 0.34}}, {"hop": 2, "between_forms": ["G", "H"], "atoms_that_move_A": [["Rh", 2.02]], "Rh_at_the_top": {"height_A": 0.01, "neighbours_A": {"Rh": [2.61, 2.61, 2.67, 2.68, 2.9, 2.9, 3.06, 3.09]}, "next_atom_beyond_those_A": 3.28, "Voronoi_volume_A3": 18.2, "Bader_charge_e": 0.04}, "top_over_its_two_ends_eV": {"r²SCAN": [0.27, 0.26]}, "top_over_the_lowest_form_eV": {"r²SCAN": 0.36}}, {"hop": 3, "between_forms": ["B", "C"], "atoms_that_move_A": [["Rh", 1.94], ["Rh", 1.13], ["Rh", 1.1]], "Rh_at_the_top": {"height_A": 0.01, "neighbours_A": {"Rh": [2.61, 2.62, 2.67, 2.67, 2.89, 2.89, 3.07, 3.08]}, "next_atom_beyond_those_A": 3.29, "Voronoi_volume_A3": 18.2, "Bader_charge_e": 0.04}, "top_over_its_two_ends_eV": {"r²SCAN": [0.36, 0.34]}, "top_over_the_lowest_form_eV": {"r²SCAN": 0.36}}, {"hop": 4, "between_forms": ["C", "D"], "atoms_that_move_A": [["Rh", 1.42]], "Rh_at_the_top": {"height_A": 0.96, "neighbours_A": {"Rh": [2.51, 2.51, 2.55, 2.58, 2.69, 2.76, 2.77, 3.04, 3.07, 3.12]}, "next_atom_beyond_those_A": 3.23, "Voronoi_volume_A3": 15.9, "Bader_charge_e": 0.03}, "top_over_its_two_ends_eV": {"r²SCAN": [0.35, 0.33]}, "top_over_the_lowest_form_eV": {"r²SCAN": 0.37}}, {"hop": 5, "between_forms": ["I", "F"], "atoms_that_move_A": [["Rh", 2.02]], "Rh_at_the_top": {"height_A": 0.02, "neighbours_A": {"Rh": [2.61, 2.61, 2.67, 2.68, 2.9, 2.91, 3.07, 3.1]}, "next_atom_beyond_those_A": 3.28, "Voronoi_volume_A3": 18.2, "Bader_charge_e": 0.05}, "top_over_its_two_ends_eV": {"r²SCAN": [0.26, 0.28]}, "top_over_the_lowest_form_eV": {"r²SCAN": 0.37}}, {"hop": 6, "between_forms": ["E", "D"], "atoms_that_move_A": [["Rh", 1.42]], "Rh_at_the_top": {"height_A": 0.96, "neighbours_A": {"Rh": [2.5, 2.51, 2.55, 2.59, 2.69, 2.76, 2.78, 3.04, 3.09, 3.13]}, "next_atom_beyond_those_A": 3.23, "Voronoi_volume_A3": 15.9, "Bader_charge_e": 0.03}, "top_over_its_two_ends_eV": {"r²SCAN": [0.34, 0.35]}, "top_over_the_lowest_form_eV": {"r²SCAN": 0.38}}], "lowest_route_along_[310]": {"hops_in_a_repeat": 6, "repeat_A": {"[310]": 6.01, "[-130]": 0.0}, "highest_hop": 4, "migration_barrier_eV": {"r²SCAN": 0.37, "PBEsol": 0.37, "RPBE": 0.34}}, "lowest_route_along_[-130]": {"hops_in_a_repeat": 8, "repeat_A": {"[310]": 6.01, "[-130]": 6.01}, "highest_hop": 6, "migration_barrier_eV": {"r²SCAN": 0.38, "PBEsol": 0.38, "RPBE": 0.35}}}, {"defect": "the Rh interstitial", "searched": {"PET-MAD": {"starts": 196, "forms": 16, "paths": 364}, "r²SCAN": {"forms": 9, "paths": 4, "further_tops_looked_at": 9}}, "forms": [{"form": "A", "Rh_atom_farthest_off_a_site": {"height_A": 0.68, "neighbours_A": {"Rh": [2.52, 2.56, 2.57, 2.65, 2.65, 2.66, 2.68, 2.7, 2.7, 2.75, 2.83]}, "next_atom_beyond_those_A": 3.61, "Voronoi_volume_A3": 13.9, "from_the_nearest_Rh_site_A": 1.24, "Bader_charge_e": -0.02}, "host_atoms_well_off_their_sites": 6, "over_the_lowest_form_eV": {"r²SCAN": 0.0}}, {"form": "B", "Rh_atom_farthest_off_a_site": {"height_A": 0.67, "neighbours_A": {"Rh": [2.52, 2.55, 2.57, 2.65, 2.65, 2.66, 2.68, 2.69, 2.7, 2.75, 2.83]}, "next_atom_beyond_those_A": 3.62, "Voronoi_volume_A3": 13.9, "from_the_nearest_Rh_site_A": 1.25, "Bader_charge_e": -0.02}, "host_atoms_well_off_their_sites": 6, "over_the_lowest_form_eV": {"r²SCAN": 0.02}}, {"form": "C", "Rh_atom_farthest_off_a_site": {"height_A": 0.66, "neighbours_A": {"Rh": [2.52, 2.56, 2.57, 2.65, 2.65, 2.65, 2.68, 2.69, 2.71, 2.76, 2.83]}, "next_atom_beyond_those_A": 3.61, "Voronoi_volume_A3": 13.9, "from_the_nearest_Rh_site_A": 1.25, "Bader_charge_e": -0.02}, "host_atoms_well_off_their_sites": 6, "over_the_lowest_form_eV": {"r²SCAN": 0.06}}, {"form": "D", "Rh_atom_farthest_off_a_site": {"height_A": 0.66, "neighbours_A": {"Rh": [2.52, 2.56, 2.57, 2.65, 2.65, 2.65, 2.68, 2.69, 2.71, 2.75, 2.83]}, "next_atom_beyond_those_A": 3.61, "Voronoi_volume_A3": 13.9, "from_the_nearest_Rh_site_A": 1.25, "Bader_charge_e": -0.02}, "host_atoms_well_off_their_sites": 6, "over_the_lowest_form_eV": {"r²SCAN": 0.06}}, {"form": "E", "Rh_atom_farthest_off_a_site": {"height_A": 0.54, "neighbours_A": {"Rh": [2.38, 2.47, 2.47, 2.53, 2.56, 2.57, 2.57, 2.57, 2.65]}, "next_atom_beyond_those_A": 3.14, "Voronoi_volume_A3": 13.0, "from_the_nearest_Rh_site_A": 1.44, "Bader_charge_e": -0.03}, "host_atoms_well_off_their_sites": 3, "over_the_lowest_form_eV": {"r²SCAN": 0.33}}, {"form": "F", "Rh_atom_farthest_off_a_site": {"height_A": 0.54, "neighbours_A": {"Rh": [2.38, 2.47, 2.47, 2.53, 2.57, 2.57, 2.57, 2.58, 2.65]}, "next_atom_beyond_those_A": 3.14, "Voronoi_volume_A3": 13.0, "from_the_nearest_Rh_site_A": 1.42, "Bader_charge_e": -0.03}, "host_atoms_well_off_their_sites": 3, "over_the_lowest_form_eV": {"r²SCAN": 0.34}}, {"form": "G", "Rh_atom_farthest_off_a_site": {"height_A": 0.54, "neighbours_A": {"Rh": [2.38, 2.47, 2.47, 2.53, 2.57, 2.57, 2.57, 2.57, 2.66]}, "next_atom_beyond_those_A": 3.14, "Voronoi_volume_A3": 13.0, "from_the_nearest_Rh_site_A": 1.44, "Bader_charge_e": -0.04}, "host_atoms_well_off_their_sites": 3, "over_the_lowest_form_eV": {"r²SCAN": 0.34}}, {"form": "H", "Rh_atom_farthest_off_a_site": {"height_A": 0.53, "neighbours_A": {"Rh": [2.38, 2.47, 2.47, 2.53, 2.56, 2.56, 2.57, 2.57, 2.66]}, "next_atom_beyond_those_A": 3.15, "Voronoi_volume_A3": 13.0, "from_the_nearest_Rh_site_A": 1.46, "Bader_charge_e": -0.03}, "host_atoms_well_off_their_sites": 3, "over_the_lowest_form_eV": {"r²SCAN": 0.36}}, {"form": "I", "Rh_atom_farthest_off_a_site": {"height_A": 0.53, "neighbours_A": {"Rh": [2.38, 2.47, 2.47, 2.53, 2.57, 2.57, 2.57, 2.58, 2.65]}, "next_atom_beyond_those_A": 3.15, "Voronoi_volume_A3": 13.0, "from_the_nearest_Rh_site_A": 1.46, "Bader_charge_e": -0.03}, "host_atoms_well_off_their_sites": 3, "over_the_lowest_form_eV": {"r²SCAN": 0.36}}], "formation_energy_eV": {"r²SCAN": 1.67, "PBEsol": 1.78, "RPBE": 1.5}, "main_hops": [{"hop": 1, "between_forms": ["E", "G"], "atoms_that_move_A": [["Rh", 1.01], ["Rh", 0.85]], "Rh_at_the_top": {"height_A": 1.14, "neighbours_A": {"Rh": [2.34, 2.46, 2.46, 2.48, 2.48, 2.6, 2.78]}, "next_atom_beyond_those_A": 3.08, "Voronoi_volume_A3": 14.0, "Bader_charge_e": 0.01}, "top_over_its_two_ends_eV": {"r²SCAN": [0.1, 0.08]}, "top_over_the_lowest_form_eV": {"r²SCAN": 0.43}}, {"hop": 2, "between_forms": ["A", "F"], "atoms_that_move_A": [["Rh", 1.34], ["Rh", 0.94], ["Rh", 0.86], ["Rh", 0.82]], "Rh_at_the_top": {"height_A": 1.11, "neighbours_A": {"Rh": [2.42, 2.43, 2.43, 2.48, 2.54, 2.57, 2.66]}, "next_atom_beyond_those_A": 2.94, "Voronoi_volume_A3": 13.7, "Bader_charge_e": 0.01}, "top_over_its_two_ends_eV": {"r²SCAN": [0.43, 0.09]}, "top_over_the_lowest_form_eV": {"r²SCAN": 0.43}}, {"hop": 3, "between_forms": ["G", "F"], "atoms_that_move_A": [["Rh", 0.98], ["Rh", 0.82]], "Rh_at_the_top": {"height_A": 1.12, "neighbours_A": {"Rh": [2.34, 2.45, 2.46, 2.47, 2.48, 2.62, 2.78]}, "next_atom_beyond_those_A": 3.06, "Voronoi_volume_A3": 14.0, "Bader_charge_e": 0.01}, "top_over_its_two_ends_eV": {"r²SCAN": [0.1, 0.1]}, "top_over_the_lowest_form_eV": {"r²SCAN": 0.44}}, {"hop": 4, "between_forms": ["A", "E"], "atoms_that_move_A": [["Rh", 1.35], ["Rh", 0.96], ["Rh", 0.88], ["Rh", 0.81]], "Rh_at_the_top": {"height_A": 1.12, "neighbours_A": {"Rh": [2.42, 2.43, 2.43, 2.48, 2.53, 2.57, 2.65]}, "next_atom_beyond_those_A": 2.94, "Voronoi_volume_A3": 13.7, "Bader_charge_e": 0.01}, "top_over_its_two_ends_eV": {"r²SCAN": [0.44, 0.11]}, "top_over_the_lowest_form_eV": {"r²SCAN": 0.44}}], "lowest_route_along_[310]": {"hops_in_a_repeat": 4, "repeat_A": {"[310]": 6.01, "[-130]": 6.01}, "highest_hop": 4, "migration_barrier_eV": {"r²SCAN": 0.44, "PBEsol": 0.5, "RPBE": 0.41}}, "lowest_route_along_[-130]": {"hops_in_a_repeat": 4, "repeat_A": {"[310]": 6.01, "[-130]": 6.01}, "highest_hop": 4, "migration_barrier_eV": {"r²SCAN": 0.44, "PBEsol": 0.5, "RPBE": 0.41}}}], "result": {"in the perfect crystal": {"carried_in_r²SCAN_by": "the Rh vacancy", "activation_energy_eV": {"r²SCAN": 3.7, "PBEsol": 4.07, "RPBE": 3.44}}, "along [310]": {"carried_in_r²SCAN_by": "the Rh vacancy", "activation_energy_eV": {"r²SCAN": 1.65, "PBEsol": 1.79, "RPBE": 1.51}}, "along [-130]": {"carried_in_r²SCAN_by": "the Rh vacancy", "activation_energy_eV": {"r²SCAN": 1.66, "PBEsol": 1.8, "RPBE": 1.52}}, "easiest_direction_less_the_perfect_crystal_eV": {"r²SCAN": -2.05, "PBEsol": -2.29, "RPBE": -1.93}, "agreement": "The methods agree on the sign. In r²SCAN, PBEsol and RPBE the activation energy is lower along the boundary. They span 0.36 eV, or 16% of the largest.", "log10_rates": {"about": "The common logarithm of (kT/h) exp(−E/kT), per second, with that activation energy as E. The prefactor is assumed, and entropies and correlation are left out, so it may be off by a few powers of ten.", "at_100_C": {"easiest direction": {"r²SCAN": -9.4, "PBEsol": -11.3, "RPBE": -7.5, "spread": 3.8}, "perfect crystal": {"r²SCAN": -37.1, "PBEsol": -42.1, "RPBE": -33.6, "spread": 8.5}}, "at_400_C": {"easiest direction": {"r²SCAN": 0.8, "PBEsol": -0.3, "RPBE": 1.8, "spread": 2.1}, "perfect crystal": {"r²SCAN": -14.6, "PBEsol": -17.3, "RPBE": -12.6, "spread": 4.7}}}}, "structures": {"of": "the Rh vacancy, at the boundary, relaxed in r²SCAN", "cell_A": [[6.0093, 6.0093, 0.0], [-6.0093, 6.0093, 0.0], [-1.7949, 2.9904, 29.013]], "boundary_at_z_A": 14.51, "symbols": "Rh Rh Rh Rh Rh Rh Rh Rh Rh Rh Rh Rh Rh Rh Rh Rh Rh Rh Rh Rh Rh Rh Rh Rh Rh Rh Rh Rh Rh Rh Rh Rh Rh Rh Rh Rh Rh Rh Rh Rh Rh Rh Rh Rh Rh Rh Rh Rh Rh Rh Rh Rh Rh Rh Rh Rh Rh Rh Rh Rh Rh Rh Rh Rh Rh Rh Rh Rh Rh Rh Rh Rh Rh Rh Rh Rh Rh Rh Rh Rh Rh Rh Rh Rh Rh Rh Rh Rh Rh Rh Rh Rh Rh Rh Rh Rh Rh Rh Rh Rh Rh Rh Rh Rh Rh Rh Rh Rh Rh Rh Rh Rh Rh Rh Rh Rh Rh Rh Rh Rh Rh Rh Rh Rh Rh Rh Rh Rh Rh Rh Rh Rh Rh Rh Rh Rh Rh Rh Rh Rh Rh Rh Rh Rh Rh Rh Rh Rh Rh", "lowest_form_A": [[1.2, 3.61, 0.05], [4.21, 0.6, 1.85], [1.78, 5.39, 2.1], [0.62, 1.82, 2.1], [5.42, 4.19, 2.1], [2.99, 3.03, 2.1], [1.83, 5.38, 28.81], [4.2, 4.18, 28.82], [0.62, 3.02, 28.82], [2.99, 7.82, 28.82], [1.2, 9.62, 0.05], [4.21, 6.61, 1.85], [1.78, 11.4, 2.1], [0.62, 7.83, 2.1], [5.42, 10.2, 2.1], [2.99, 9.04, 2.1], [1.83, 11.4, 28.81], [4.2, 10.19, 28.82], [0.62, 9.03, 28.82], [2.99, 13.83, 28.82], [4.8, 2.42, 3.92], [3.6, 4.85, 3.92], [2.41, 1.22, 3.92], [-0.02, 6.04, 3.92], [1.2, 3.63, 3.96], [5.39, 4.26, 5.84], [0.59, 1.84, 5.84], [3.0, 3.05, 5.84], [4.2, 6.66, 5.84], [1.8, 5.47, 5.84], [4.79, 2.48, 7.75], [-0.02, 6.08, 7.75], [2.39, 1.28, 7.74], [3.58, 4.88, 7.75], [1.18, 3.68, 7.75], [4.19, 6.7, 9.65], [1.78, 5.5, 9.66], [0.59, 1.9, 9.66], [5.39, 4.3, 9.65], [2.97, 3.1, 9.66], [4.76, 2.53, 11.55], [-0.03, 6.12, 11.56], [2.39, 7.32, 11.53], [3.57, 4.91, 11.57], [1.18, 3.73, 11.59], [3.03, 3.15, 13.58], [-0.71, 4.4, 13.6], [0.55, 1.95, 13.41], [4.2, 6.77, 13.43], [1.77, 5.59, 13.44], [4.86, 2.3, 15.47], [1.24, 6.98, 15.62], [3.45, 5.37, 15.42], [1.18, 3.84, 15.27], [-0.57, 6.46, 17.43], [0.62, 2.88, 17.54], [4.23, 4.03, 17.46], [3.06, 7.62, 17.38], [1.82, 5.22, 17.47], [2.44, 3.48, 19.37], [0.01, 4.69, 19.36], [3.64, 5.9, 19.34], [-1.19, 2.27, 19.35], [1.23, 7.09, 19.35], [4.23, 4.1, 21.25], [3.03, 7.71, 21.26], [0.62, 2.91, 21.26], [1.83, 5.31, 21.26], [-0.57, 6.51, 21.27], [-1.19, 2.33, 23.16], [2.42, 3.52, 23.16], [0.02, 4.73, 23.17], [1.22, 7.14, 23.17], [3.63, 5.92, 23.17], [-0.59, 6.56, 25.07], [3.02, 7.75, 25.08], [4.23, 4.15, 25.07], [0.6, 2.95, 25.07], [1.82, 5.36, 25.07], [2.41, 3.58, 26.95], [3.63, 5.98, 26.99], [0.01, 4.79, 26.99], [1.2, 7.18, 26.99], [-1.19, 8.37, 26.99], [4.8, 8.43, 3.92], [3.6, 10.85, 3.92], [2.41, 7.23, 3.92], [-0.02, 12.04, 3.92], [1.2, 9.64, 3.96], [5.39, 10.27, 5.84], [0.59, 7.85, 5.84], [3.0, 9.06, 5.84], [4.2, 12.67, 5.84], [1.8, 11.47, 5.84], [4.8, 8.48, 7.74], [-0.01, 12.08, 7.75], [2.4, 7.29, 7.75], [3.59, 10.88, 7.75], [1.19, 9.69, 7.75], [4.18, 12.71, 9.65], [1.78, 11.52, 9.66], [0.59, 7.9, 9.65], [5.4, 10.32, 9.65], [2.99, 9.12, 9.64], [4.8, 8.54, 11.54], [-0.02, 12.13, 11.57], [2.38, 13.34, 11.59], [3.6, 10.93, 11.57], [1.18, 9.74, 11.55], [3.0, 9.11, 13.34], [-0.64, 10.33, 13.37], [0.57, 7.96, 13.39], [4.19, 12.78, 13.38], [1.78, 11.5, 13.57], [4.91, 8.4, 15.45], [1.29, 13.12, 15.65], [3.66, 11.81, 15.59], [0.07, 10.72, 15.68], [2.41, 9.47, 15.68], [-0.6, 12.5, 17.42], [0.62, 8.86, 17.45], [4.26, 10.08, 17.44], [3.07, 13.7, 17.44], [1.85, 11.3, 17.48], [2.44, 9.48, 19.35], [0.02, 10.7, 19.36], [3.65, 11.91, 19.36], [-1.17, 8.28, 19.37], [1.23, 13.1, 19.36], [4.22, 10.13, 21.26], [3.02, 13.71, 21.27], [0.64, 8.91, 21.25], [1.82, 11.31, 21.25], [-0.58, 12.51, 21.26], [-1.19, 8.34, 23.17], [2.42, 9.54, 23.17], [0.03, 10.74, 23.17], [1.22, 13.14, 23.17], [3.62, 11.94, 23.17], [-0.59, 12.56, 25.07], [3.02, 13.76, 25.07], [4.23, 10.16, 25.07], [0.61, 8.96, 25.08], [1.81, 11.37, 25.07], [2.41, 9.58, 26.95], [3.63, 11.99, 26.99], [0.0, 10.8, 26.99], [1.2, 13.19, 26.99], [-1.19, 14.38, 27.0]], "top_of_the_easiest_route_A": [[1.2, 3.61, 0.05], [4.21, 0.6, 1.85], [1.78, 5.39, 2.1], [0.62, 1.82, 2.1], [5.42, 4.19, 2.1], [2.99, 3.03, 2.1], [1.83, 5.38, 28.81], [4.2, 4.18, 28.82], [0.62, 3.02, 28.82], [2.99, 7.82, 28.82], [1.2, 9.62, 0.05], [4.21, 6.61, 1.85], [1.78, 11.4, 2.1], [0.62, 7.83, 2.1], [5.42, 10.2, 2.1], [2.99, 9.04, 2.1], [1.83, 11.4, 28.81], [4.2, 10.19, 28.82], [0.62, 9.03, 28.82], [2.99, 13.83, 28.82], [4.83, 2.4, 3.92], [3.63, 4.84, 3.92], [2.44, 1.21, 3.92], [0.01, 6.03, 3.92], [1.23, 3.62, 3.96], [5.45, 4.24, 5.84], [0.65, 1.82, 5.84], [3.06, 3.03, 5.84], [4.25, 6.64, 5.84], [1.85, 5.44, 5.84], [4.88, 2.46, 7.75], [0.06, 6.06, 7.74], [2.47, 1.25, 7.74], [3.68, 4.85, 7.75], [1.27, 3.66, 7.75], [4.29, 6.66, 9.66], [1.9, 5.48, 9.66], [0.7, 1.84, 9.65], [5.5, 4.26, 9.67], [3.09, 3.05, 9.65], [4.91, 2.44, 11.53], [0.12, 6.06, 11.56], [2.54, 7.29, 11.62], [3.68, 4.89, 11.58], [1.29, 3.68, 11.5], [3.1, 3.0, 13.34], [-2.3, 3.44, 13.55], [0.38, 2.78, 13.7], [1.82, 5.37, 13.56], [4.7, 2.34, 15.44], [1.09, 7.08, 15.65], [3.47, 5.91, 15.63], [-0.22, 4.76, 15.33], [2.24, 3.55, 15.6], [-0.73, 6.51, 17.42], [0.47, 2.93, 17.42], [4.08, 4.11, 17.46], [2.87, 7.73, 17.47], [1.65, 5.3, 17.46], [2.3, 3.52, 19.35], [-0.12, 4.73, 19.36], [3.5, 5.93, 19.36], [-1.3, 2.34, 19.35], [1.08, 7.14, 19.36], [4.12, 4.14, 21.26], [2.92, 7.75, 21.26], [0.52, 2.95, 21.26], [1.72, 5.34, 21.26], [-0.68, 6.55, 21.27], [-1.27, 2.35, 23.16], [2.34, 3.56, 23.17], [-0.06, 4.76, 23.17], [1.14, 7.17, 23.17], [3.54, 5.96, 23.16], [-0.64, 6.58, 25.07], [2.96, 7.77, 25.07], [4.18, 4.17, 25.07], [0.55, 2.97, 25.07], [1.76, 5.38, 25.07], [2.39, 3.58, 26.95], [3.6, 5.99, 26.99], [-0.02, 4.8, 26.99], [1.17, 7.18, 26.99], [-1.22, 8.38, 26.99], [4.83, 8.42, 3.92], [3.63, 10.84, 3.92], [2.44, 7.22, 3.92], [0.01, 12.04, 3.92], [1.22, 9.63, 3.96], [5.45, 10.25, 5.84], [0.65, 7.83, 5.84], [3.06, 9.04, 5.84], [4.25, 12.65, 5.84], [1.85, 11.45, 5.84], [4.88, 8.45, 7.74], [0.08, 12.05, 7.75], [2.48, 7.25, 7.74], [3.66, 10.85, 7.74], [1.26, 9.64, 7.76], [4.3, 12.68, 9.63], [1.89, 11.47, 9.65], [0.71, 7.86, 9.66], [5.5, 10.29, 9.63], [3.08, 9.06, 9.65], [4.94, 8.49, 11.49], [0.13, 12.11, 11.6], [2.48, 13.25, 11.57], [3.72, 10.9, 11.49], [1.35, 9.68, 11.59], [4.4, 6.77, 13.43], [-0.52, 10.26, 13.32], [0.7, 7.92, 13.39], [4.38, 12.62, 13.41], [1.9, 11.44, 13.53], [4.66, 8.28, 15.6], [1.08, 13.09, 15.5], [3.43, 11.91, 15.61], [-0.13, 10.75, 15.67], [2.18, 9.49, 15.53], [-0.71, 12.54, 17.47], [0.46, 8.92, 17.46], [4.08, 10.13, 17.43], [2.88, 13.74, 17.42], [1.68, 11.33, 17.45], [2.31, 9.53, 19.36], [-0.1, 10.74, 19.37], [3.51, 11.95, 19.35], [-1.32, 8.33, 19.36], [1.1, 13.15, 19.35], [4.12, 10.16, 21.26], [2.92, 13.76, 21.26], [0.52, 8.95, 21.26], [1.72, 11.36, 21.26], [-0.68, 12.56, 21.26], [-1.27, 8.36, 23.17], [2.34, 9.57, 23.16], [-0.06, 10.77, 23.17], [1.14, 13.18, 23.17], [3.54, 11.97, 23.17], [-0.64, 12.58, 25.07], [2.96, 13.78, 25.07], [4.17, 10.18, 25.07], [0.55, 8.98, 25.07], [1.76, 11.39, 25.07], [2.39, 9.59, 26.95], [3.6, 12.0, 26.99], [-0.02, 10.81, 26.99], [1.17, 13.2, 26.99], [-1.22, 14.39, 26.99]]}, "run_times": ["search for forms and paths on the learned potential PET-MAD, 2 runs (149 to 151 atoms): 854 to 1,995 s each on 16 vCPUs (AMD EPYC, Intel Xeon).", "r²SCAN relaxations of forms, paths and saddles in the DFT code, 41 runs (149 to 151 atoms): 106 to 946 s each on 16 vCPUs (AMD EPYC, Intel Xeon).", "search for forms and paths on the learned potential PET-MAD, 18 runs (107 to 151 atoms): 3 to 1,868 s each on 8 vCPUs (AMD EPYC, Intel Xeon).", "r²SCAN single point, with a search for lower electronic states, in the DFT code, 33 runs (107 to 151 atoms): 33 to 85 s each on one H200.", "PBEsol stresses of the perfect crystal, for its lattice, in the DFT code (1 atoms): 6 s on 16 vCPUs (AMD EPYC).", "PBEsol single point, with a search for lower electronic states, in the DFT code, 6 runs (149 atoms): 675 to 857 s each on 16 vCPUs (AMD EPYC).", "RPBE stresses of the perfect crystal, for its lattice, in the DFT code (1 atoms): 5 s on 16 vCPUs (AMD EPYC).", "RPBE single point, with a search for lower electronic states, in the DFT code, 6 runs (149 atoms): 631 to 939 s each on 16 vCPUs (AMD EPYC, Intel Xeon).", "PBEsol single point, with a search for lower electronic states, in the DFT code, 5 runs (150 to 151 atoms): 30 to 35 s each on one H200.", "RPBE single point, with a search for lower electronic states, in the DFT code, 5 runs (150 to 151 atoms): 29 to 37 s each on one H200.", "r²SCAN relaxations of forms, paths and saddles in the DFT code, 6 runs (107 to 109 atoms): 347 to 619 s each on 8 vCPUs (AMD EPYC).", "PBEsol single point, with a search for lower electronic states, in the DFT code, 5 runs (107 to 109 atoms): 139 to 403 s each on 8 vCPUs (AMD EPYC).", "RPBE single point, with a search for lower electronic states, in the DFT code, 5 runs (107 to 109 atoms): 245 to 458 s each on 8 vCPUs (AMD EPYC).", "r²SCAN single point, with a search for lower electronic states, in the DFT code, 2 runs (109 atoms): 35 to 36 s each on one H100."]}